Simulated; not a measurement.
{"formula": "GeAt2", "space_group": "P-3m1", "property": "band gap", "method": {"name": "HSE06, without phonons or spin–orbit coupling, but for the values that name the coupling", "program": "dft", "known_error": "We have no test against measurement on compounds of Po or At, and in our tests on 56 of Tl, Pb or Bi, HSE06 without spin–orbit coupling missed the measured gap by 0.5 eV on average, and was usually too wide."}, "notes": ["HSE06's band edges were sought on its k-mesh, at points where the ground state's bands lie at or near their edges, and where its own levels pointed to a narrower gap. So a place that symmetry doesn't fix is usually taken from those bands, and is only rough.", "The change that spin–orbit coupling makes to the gap is from HSE06 made self-consistent with it.", "In our tests on 16 gaps under 4 eV, HSE06 with the coupling was 0.2 eV narrower than measured on average, and it can be 1 eV narrower in an ionic crystal.", "Coordinates of k are in the reciprocal axes of the conventional cell.", "The remaining notes are on the crystal's structure and ground state.", "Nearly all the compounds of At from which the hull is built are copies of like elements' compounds, so a missing competing phase is likelier than usual.", "Spin–orbit coupling, left out unless a result names it, is strong in At. In our r²SCAN tests it raised four astatides' formation energies by 0.2 eV per At atom, lowered KAtF₄'s by as much, and narrowed the astatides' gaps by up to 0.9 eV."], "structure": {"cell": {"a": 4.315, "c": 7.034}, "sites": [["Ge", "1a", 0, 0, 0], ["At", "2d", "1/3", "2/3", 0.2578]], "relaxed_in": "r²SCAN+rVV10", "starting_structure": "a guess, made by putting other elements into another crystal's structure, with its cell estimated from like compounds, by learned potentials and a fit to DFT's volumes"}, "values": {"band_gap_eV": 1.77, "gap_type": "indirect, but nearly direct", "valence_top_at": "near k = (0.08, 0, 0.45)", "conduction_bottom_at": "A", "least_direct_gap_eV": 1.78, "least_direct_gap_at": "A", "band_gap_with_spin_orbit_eV": 1.09, "gap_type_with_spin_orbit": "direct, or nearly so", "least_direct_gap_with_spin_orbit_eV": 1.09}, "ground_state": {"method": "r²SCAN+rVV10", "program": "dft", "energy_above_hull_meV_per_atom": 0, "band_gap_eV": 1.46, "band_gap_with_spin_orbit_eV": 0.88, "magnetic_order": "none"}, "notes_on_the_results": {"notes": ["At their nearest, the two edges' k-points lie 0.14 Å⁻¹ apart."]}, "run_times": {"this_property": ["HSE06 single point with band energies, 2 runs (3 atoms): 16 s (36 k-points, bands at 2 k-points) and 27 s (196 k-points, bands at 4 k-points) on 16 vCPUs.", "HSE06+SOC single point with band energies (3 atoms, 36 k-points, bands at 2 k-points): 45 s on 16 vCPUs (Intel Xeon).", "Together these used 23 vCPU-minutes."]}}